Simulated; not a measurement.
{"formula": "Ba2SiTe5", "space_group": "Pnma", "property": "band gap", "method": {"name": "HSE06, without phonons or spin–orbit coupling, but for the values that name the coupling", "program": "dft", "known_error": "In our tests on 27 semiconductors to which it gave under 1 eV, HSE06 missed the measured gap by 0.2 eV on average."}, "notes": ["HSE06's band edges were sought on its k-mesh, at points where the ground state's bands lie at or near their edges, and where its own levels pointed to a narrower gap. So a place that symmetry doesn't fix is usually taken from those bands, and is only rough.", "The change that spin–orbit coupling makes to the gap is from HSE06 made self-consistent with it.", "Coordinates of k are in the reciprocal axes of the conventional cell."], "values": {"band_gap_eV": 0.64, "gap_type": "indirect", "valence_top_at": "Γ", "conduction_bottom_at": "near k = (0.39, 0, 0.31)", "least_direct_gap_eV": 0.89, "least_direct_gap_at": "Γ", "band_gap_with_spin_orbit_eV": 0.62, "least_direct_gap_with_spin_orbit_eV": 0.85}, "structure": {"cell": {"a": 6.767, "b": 23.799, "c": 6.998}, "sites": [["Ba", "8d", 0.0049, 0.1008, 0.0121], ["Si", "4c", 0.3999, 0.25, 0.1008], ["Te", "4c", 0.0162, 0.25, 0.0496], ["Te", "8d", 0.0047, 0.1555, 0.5188], ["Te", "8d", 0.1453, 0.0031, 0.6429]], "relaxed_in": "r²SCAN+rVV10", "starting_structure": "a guess, made by putting other elements into another crystal's structure, and relaxing or resizing it with learned potentials"}, "ground_state": {"method": "r²SCAN+rVV10", "program": "dft", "energy_above_hull_meV_per_atom": 0, "band_gap_eV": 0.33, "band_gap_with_spin_orbit_eV": 0.32, "magnetic_order": "none"}, "run_times": {"this_property": ["HSE06 single point with band energies, 2 runs (32 atoms, 9 k-points): 41 s (bands at 1 k-point) and 76 s (bands at 9 k-points) on 32 vCPUs (Intel Xeon).", "HSE06+SOC single point with band energies (32 atoms, 9 k-points, bands at 1 k-point): 7.0 min on 32 vCPUs (Intel Xeon).", "Together these used 4.8 vCPU-hours."]}}